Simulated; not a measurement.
{"formula": "Tl2Po5", "space_group": "C2/m", "property": "electric field gradients and quadrupole couplings", "method": {"name": "r²SCAN+rVV10", "program": "dft", "known_error": "In our tests on 74 crystals, 83 quadrupole couplings of various elements lay typically 10% from the measured ones, and within 25% four times in five, though small ones can be far off."}, "notes": ["The gradients are for atoms at rest. Vzz is the tensor's principal value of largest size. A site's number counts its element's sites in the structure's order.", "Spin–orbit coupling is left out, which can move the gradients at and beside Tl and Po. In our tests it moved some heavy elements' by next to nothing, and Bi's in Bi₂Se₃ by over half.", "The remaining notes are on the crystal's structure and ground state.", "Nearly all the compounds of Po from which the hull is built are copies of like elements' compounds, so a missing competing phase is likelier than usual."], "caution": "Some of these results are doubtful; see the notes after them.", "structure": {"cell": {"a": 11.466, "b": 8.726, "c": 5.71, "beta": 114.13}, "sites": [["Tl", "4i", 0.283, 0, 0.6163], ["Po", "2a", 0, 0, 0], ["Po", "8j", 0.1089, 0.2695, 0.7779]], "relaxed_in": "r²SCAN+rVV10", "starting_structure": "a guess, made by putting other elements into another crystal's structure, with its cell estimated from like compounds, by learned potentials and a fit to DFT's volumes"}, "values": {"sites": {"Tl": {"Vzz_1e21_V_per_m2": 8.09, "asymmetry": 0.63}, "Po1": {"Vzz_1e21_V_per_m2": -175, "asymmetry": 0.04, "Vzz_axis": "at 89° to its shortest bond (to Po)"}, "Po2": {"Vzz_1e21_V_per_m2": -91.2, "asymmetry": 0.9, "Vzz_axis": "towards a neighbouring Tl"}}}, "ground_state": {"method": "r²SCAN+rVV10", "program": "dft", "energy_above_hull_meV_per_atom": 38, "magnetic_order": "none"}, "notes_on_the_results": {"notes": ["By Löwdin's projections, Po1's p orbital along the axis of Vzz holds 1.70 electrons, and the two across it 1.08 each on average; Po2's p orbital along the axis of Vzz holds 1.56 electrons, and the two across it 1.24 each on average. These counts move charge from anions to cations, so they compare only between sites with like neighbours, and to about 0.03 electron. In our tests such counts followed large changes of a gradient, but not always those of about 10%.", "At Tl, a coarser mesh of k-points may change the gradient by up to a quarter, or by 0.04 × 10²¹ V/m² where it is small.", "We haven't compared a gradient at Tl, Po1 and Po2 with measurement, so the known error doesn't cover it.", "Where the asymmetry is near 1, Vzz's sign and axis say little."]}, "run_times": {"this_property": ["r²SCAN+rVV10 single point with electric field gradients, 2 runs (7 atoms): 15 s (720 k-points) and 74 s (1,600 k-points) on 16 vCPUs.", "r²SCAN+rVV10 single point (7 atoms, 384 k-points): 36 s on 16 vCPUs (Intel Xeon).", "Together these used 33 vCPU-minutes."]}}